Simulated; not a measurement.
{"formula": "Pt4Ga3Ge", "space_group": "Pm", "property": "Bader charges", "method": {"name": "r²SCAN, with Bader's analysis of the density", "program": "our DFT code", "known_error": "In our tests on over 100 crystals, our DFT code's and VASP's mean charges of an element differed by 0.01 e in the median, and by about 0.3 e at most, in perchlorates, where our DFT code's match a calculation with all the electrons."}, "notes": ["Sites are numbered by element in the order of the structure's list, and are given only where an element's atoms differ by 0.05 e or more.", "A Bader charge is not an oxidation state: in a salt it's usually smaller, and in an alloy it also counts how the atoms share the space.", "Our own script averages the atoms' charges, and gives any maximum of the density on a bond between two like atoms of a non-metal or metalloid to those atoms.", "Electrons between the atoms, as in an electride, count as an atom's unless the density has a maximum there.", "The values leave out spin–orbit coupling."], "values": {"mean_charges_e": {"Pt": -0.77, "Ga": 0.81, "Ge": 0.67}, "charges_of_unlike_sites_e": {"Pt1": -0.74, "Pt2": -0.77, "Pt3": -0.79, "Pt4": -0.8}, "mean_basin_volumes_Å3": {"Pt": 20.3, "Ga": 12.0, "Ge": 13.4}}, "structure": {"cell": {"a": 5.553, "b": 3.686, "c": 6.372, "beta": 90.06}, "sites": [["Pt", "1a", 0, 0, 0], ["Pt", "1a", 0.4983, 0, 0.0808], ["Pt", "1b", 0.0121, 0.5, 0.5768], ["Pt", "1b", 0.5099, 0.5, 0.4954], ["Ga", "1a", 0.3124, 0, 0.7082], ["Ga", "1a", 0.8057, 0, 0.3732], ["Ga", "1b", 0.6999, 0.5, 0.867], ["Ge", "1b", 0.1988, 0.5, 0.2084]], "relaxed_in": "r²SCAN", "starting_structure": "a guess, made by putting other elements into another crystal's structure, and relaxing or resizing it with learned potentials"}, "ground_state": {"method": "r²SCAN", "program": "our DFT code", "energy_above_hull_meV_per_atom": 1, "magnetic_order": "none"}, "run_times": {"this_property": ["Our DFT code, r²SCAN single point with Bader charges (8 atoms, 672 k-points): 20 s on 16 vCPUs (AMD EPYC)."]}}